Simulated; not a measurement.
{"material": "P-3m1 ZrTe₂(0001) on F-43m LiZnP(110)", "family": "metals on semiconductors and insulators", "design": {"substrate": "LiZnP", "film": "ZrTe2", "fit": 1}, "method": "One abrupt interface between two stoichiometric slabs in vacuum, at 0 K, with the film strained to the substrate. Indices are on the axes of each space group's standard setting. Each crystal was relaxed beforehand in r²SCAN+rVV10 in VASP. The learned potential PET-MAD ranked its faces and endings, and with D3 chose the arrangement, and but for magnetic metals and some other magnets set the film's thinning and inner displacements and each slab's far face, which DFT holds as they are. r²SCAN+rVV10 in our DFT code (PAW, 480 eV, dipole correction) relaxed up to 6 Å on each side of the interface, and the same atoms of each slab alone, for up to three pairs of endings. The values are those of the pair with the highest work of separation less the cost of its two cuts, which is the potential's less what the bare slabs gain in DFT. Band edges are those of the unstrained bulk crystals in HSE06, plus any spin–orbit shift from r²SCAN in VASP, lined up by the atoms' potentials in each slab's middle, and followed to the interface along any field there.", "check_against_measurements": {"summary": "The barriers were compared with published measurements on 249 pairs, whatever face was measured and with a pair's two barriers related by its measured gap, and were 0.45 eV off for electrons and 0.53 for holes (root mean square), with the largest misses on wide gaps. Their differences between two substrates under one metal beat predicting none, though for electrons only narrowly without the gaps of over 5 eV, but those between two metals on one substrate didn't: they were 0.44 eV off against 0.38, though 70% of those measured at 0.2 eV or more had the right sign. The works were compared with those of 62 pairs, mostly from liquid drops on ceramics or glass and then raised by 28% (the median by which the solid metals' calculated surface energies exceed their liquids' measured surface tensions), and were 0.76 J/m² too high on average, most of all on nitrides, SiC and diamond, and their differences were worse than predicting none (1.04 against 0.54 J/m²). The dipole is unchecked. Where two metals' barriers were calculated to differ by 0.65 eV or more, the measured difference was typically a third of that, so a ranking of metals is the calculation's, and may not hold in real contacts. The 25 electron barriers that were calculated at 0.6 eV or less, with 1.5 eV or more for holes, were 0.5 eV too low on average. About a fifth of the library was added after this comparison: most of its magnets, ordered alloys and semimetals, every crystal of over 24 atoms, and those with Pr, Nd or a noble gas. Eleven electron barriers with those metals, seven of them Cr's, were then 0.77 eV off, or 0.43 without Cr on BN, which was 2.2 eV too low. Three more were stopped unfinished.", "properties": {"electron barrier": {"bar": "missed, with an error in a change of substrate of 0.63 eV, against a bar of 0.40 and 1.31 for predicting no change", "least_change_taken_as_resolved": "0.65 eV"}, "hole barrier": {"bar": "missed, with an error in a change of substrate of 0.80 eV, against a bar of 0.40 and 1.71 for predicting no change", "least_change_taken_as_resolved": "0.8 eV"}}, "failed": {"a barrier's change between two metals on one substrate": "an error of 0.44 eV, against a bar of 0.40 and 0.38 for predicting no change", "work of separation": "an error in a change of 1.04 J/m², against a bar of 0.45 and 0.54 for predicting no change"}}, "known_limit": "Against measurements of liquid metals on crystals with a gap, this method's works of separation did worse than predicting no change. They are those of ideal, clean faces, and can be many times the measured ones, above all on diamond, SiC and nitrides. Our DFT code often warns that a k-mesh, which is shifted off Γ, lacks the crystal's symmetry. For 107 bulk crystals with that warning, the HSE06 gaps were within 0.1 eV of VASP's. Its effect on the slabs is untested.", "warnings": ["Nothing tests how far the two crystals would react in time, or whether this interface could be grown. Other faces, endings or oxygen contents can give very different values."], "caution": "Some of these results are doubtful; see the notes after them.", "substrate": {"formula": "LiZnP", "space_group": "F-43m", "lattice_lengths_A": [5.689, 5.689, 5.689], "face": "(110)", "cells_in_the_ending": 1, "outer_planes_before_relaxing": "LiZnP, LiZnP at 2.0 Å", "on_the_relaxed_bare_face": "each element's outermost atom lies at a depth of 0.0 Å for Li, 0.2 Å for P and 0.7 Å for Zn", "hse06_gap_eV": 1.85, "r2scan_rvv10_gap_without_spin_orbit_coupling_eV": 1.52, "spin_orbit_coupling_included": true, "bare_ionisation_energy_eV": 4.47, "bare_electron_affinity_eV": 2.61}, "film": {"formula": "ZrTe2", "space_group": "P-3m1", "lattice_lengths_A": [3.989, 3.989, 6.779], "face": "(0001)", "cells_in_the_ending": 1, "outer_planes_before_relaxing": "Te, Zr at 1.8 Å", "on_the_relaxed_bare_face": "each element's outermost atom lies at a depth of 0.0 Å for Te and 1.8 Å for Zr", "note": "The lattice lengths are the unstrained crystal's, and the bare levels the strained film's.", "bare_work_function_eV": 5.02}, "fit": "10 cells of ZrTe₂(0001) on 6 of LiZnP(110), with [1-100] along [1-1-2], in 137.3 Å² and 258 atoms; the film is strained by +0.9% and −1.2% in the plane and +0.1% along its normal", "values": {"electron_barrier_eV": 1.69, "hole_barrier_eV": 0.16, "work_of_separation_J_per_m2": 0.33, "shortest_distance_across_A": 2.91, "interface_dipole_eV": 0.71}, "standard_errors": {"electron_barrier_eV": 0.2, "hole_barrier_eV": 0.2, "interface_dipole_eV": 0.2}, "definitions": {"electron_barrier_eV": "The substrate's conduction edge less the Fermi level.", "hole_barrier_eV": "The Fermi level less the substrate's valence edge.", "work_of_separation_J_per_m2": "The energy to part the interface into two relaxed slabs, with the film still strained.", "shortest_distance_across_A": "The shortest distance between an atom of the substrate and one of the film.", "interface_dipole_eV": "How far joining raises the film's levels against the substrate's, from where a common vacuum level puts them.", "standard_errors": "Rough allowances for tied endings, a field in a slab, charge in r²SCAN's bands or a semimetal's gap on the k-mesh. They aren't statistical, and leave out the method's own error."}, "search": ["the learned potential PET-MAD, with D3's dispersion, relaxed 32 placings, and has a work of separation of 0.45 J/m² for this one", "LiZnP ends, before relaxing and in one cell of its face, in LiZnP, LiZnP at 2.0 Å", "ZrTe₂ ends, before relaxing and in one cell of its face, in Te, Zr at 1.8 Å"], "other_endings": [], "bonding": "shortest distance across 2.91 Å (Te–Li, the film's atom first); contacts within 1.17 times their covalent radii and 0.7 Å of both atoms' shortest: Te–Li 1.5 per nm² at 2.91–2.99 Å", "structure": {"cell_A": [[4.023, 5.689, 0.0], [-16.092, 11.379, 0.0], [0.0, 0.0, 48.0]], "symbols": "Li Zn P Li Zn P Li Zn P Li Zn P Li Zn P Li Zn P Li Zn P Li Zn P Li Zn P Li Zn P Li Zn P Li Zn P Li Zn P Li Zn P Li Zn P Li Zn P Li Zn P Li Zn P Li Zn P Li Zn P Li Zn P Li Zn P Li Zn P Li Zn P Li Zn P Li Zn P Li Zn P Li Zn P Li Zn P Li Zn P Li Zn P Li Zn P Li Zn P Li Zn P Li Zn P Li Zn P Li Zn P Li Zn P Li Zn P Li Zn P Li Zn P Li Zn P Li Zn P Li Zn P Li Zn P Li Zn P Li Zn P Li Zn P Li Zn P Li Zn P Li Zn P Li Zn P Li Zn P Li Zn P Li Zn P Li Zn P Li Zn P Li Zn P Li Zn P Li Zn P Li Zn P Li Zn P Li Zn P Li Zn P Li Zn P Li Zn P Te Zr Te Te Zr Te Te Zr Te Te Zr Te Te Zr Te Te Zr Te Te Zr Te Te Zr Te Te Zr Te Te Zr Te Te Zr Te Te Zr Te Te Zr Te Te Zr Te Te Zr Te Te Zr Te Te Zr Te Te Zr Te Te Zr Te Te Zr Te", "substrate_atoms": 198, "positions_from_the_learned_potential_A": [[-12.07, 11.31, 7.12], [-12.07, 13.88, 7.75], [-10.06, 12.79, 7.31], [-10.06, 14.27, 9.41], [-10.06, 11.43, 9.3], [-12.07, 15.68, 9.3], [-12.07, 11.37, 11.34], [-12.07, 14.21, 11.35], [-10.06, 12.8, 11.36], [-10.06, 14.22, 13.35], [-10.06, 11.38, 13.35], [-12.07, 15.65, 13.35], [-12.07, 11.38, 15.36], [-12.07, 14.22, 15.36], [-10.06, 12.8, 15.36], [-10.06, 14.22, 17.37], [-10.06, 11.38, 17.37], [-12.07, 15.65, 17.37], [-12.07, 11.38, 19.38], [-12.07, 14.22, 19.38], [-10.06, 12.8, 19.38], [-10.06, 14.22, 21.39], [-10.06, 11.38, 21.39], [-12.07, 15.65, 21.39], [-12.06, 11.37, 23.42], [-12.07, 14.21, 23.42], [-10.05, 12.79, 23.37], [-10.05, 14.26, 25.37], [-10.05, 11.4, 25.45], [-12.08, 15.67, 25.45], [-12.02, 11.28, 27.94], [-12.07, 13.84, 27.01], [-10.04, 12.78, 27.39], [-4.02, 11.31, 7.12], [-8.05, 8.19, 7.75], [-6.03, 7.1, 7.31], [-6.03, 8.58, 9.41], [-6.03, 5.74, 9.3], [-8.05, 9.99, 9.3], [-4.02, 11.37, 11.34], [-8.05, 8.52, 11.35], [-6.03, 7.11, 11.36], [-6.03, 8.53, 13.35], [-6.03, 5.69, 13.35], [-8.05, 9.96, 13.35], [-8.05, 5.69, 15.36], [-8.05, 8.53, 15.36], [-6.03, 7.11, 15.36], [-6.03, 8.53, 17.37], [-6.03, 5.69, 17.37], [-8.05, 9.96, 17.37], [-4.02, 11.38, 19.38], [-8.05, 8.53, 19.38], [-6.03, 7.11, 19.38], [-6.03, 8.53, 21.39], [-6.03, 5.69, 21.39], [-8.05, 9.96, 21.39], [-4.02, 11.37, 23.42], [-8.04, 8.52, 23.42], [-6.03, 7.1, 23.37], [-6.02, 8.56, 25.37], [-6.03, 5.7, 25.43], [-8.03, 9.99, 25.46], [-3.99, 11.26, 27.83], [-8.02, 8.19, 27.06], [-6.02, 7.07, 27.36], [-8.04, 11.31, 7.12], [-8.05, 13.88, 7.75], [-6.03, 12.79, 7.31], [-10.06, 8.58, 9.41], [-6.03, 11.43, 9.3], [-12.07, 9.99, 9.3], [-8.04, 11.37, 11.34], [-8.05, 14.21, 11.35], [-6.03, 12.8, 11.36], [-10.06, 8.53, 13.35], [-6.03, 11.38, 13.35], [-12.07, 9.96, 13.35], [-8.05, 11.38, 15.36], [-8.05, 14.22, 15.36], [-6.03, 12.8, 15.36], [-10.06, 8.53, 17.37], [-6.03, 11.38, 17.37], [-12.07, 9.96, 17.37], [-8.05, 11.38, 19.38], [-8.05, 14.22, 19.38], [-6.03, 12.8, 19.38], [-10.06, 8.53, 21.39], [-6.03, 11.38, 21.39], [-12.07, 9.96, 21.39], [-8.04, 11.37, 23.42], [-8.04, 14.21, 23.42], [-6.03, 12.79, 23.37], [-10.03, 8.58, 25.35], [-6.02, 11.39, 25.43], [-12.06, 9.99, 25.45], [-8.02, 11.3, 27.88], [-8.03, 13.87, 27.01], [-6.01, 12.77, 27.35], [-4.02, 5.63, 7.12], [-4.02, 8.19, 7.75], [-2.01, 7.1, 7.31], [-2.01, 8.58, 9.41], [-2.01, 5.74, 9.3], [-4.02, 9.99, 9.3], [-4.02, 5.68, 11.34], [-4.02, 8.52, 11.35], [-2.01, 7.11, 11.36], [-2.01, 8.53, 13.35], [-2.01, 5.69, 13.35], [-4.02, 9.96, 13.35], [-4.02, 5.69, 15.36], [-4.02, 8.53, 15.36], [-2.01, 7.11, 15.36], [-2.01, 8.53, 17.37], [-2.01, 5.69, 17.37], [-4.02, 9.96, 17.37], [-4.02, 5.69, 19.38], [-4.02, 8.53, 19.38], [-2.01, 7.11, 19.38], [-2.01, 8.53, 21.39], [-2.01, 5.69, 21.39], [-4.02, 9.96, 21.39], [-4.02, 5.67, 23.41], [-4.02, 8.52, 23.41], [-2.02, 7.09, 23.37], [-2.03, 8.54, 25.36], [-2.01, 5.67, 25.43], [-4.02, 9.98, 25.44], [-4.03, 5.57, 27.73], [-4.01, 8.22, 27.09], [-2.02, 7.04, 27.36], [-12.07, 17.0, 7.12], [0.0, 2.5, 7.75], [-14.08, 12.79, 7.31], [2.01, 2.89, 9.41], [-14.08, 11.43, 9.3], [0.0, 4.3, 9.3], [-12.07, 17.06, 11.34], [0.0, 2.83, 11.35], [-14.08, 12.8, 11.36], [-14.08, 14.22, 13.35], [-14.08, 11.38, 13.35], [0.0, 4.27, 13.35], [-16.09, 11.38, 15.36], [-0.0, 2.84, 15.36], [-14.08, 12.8, 15.36], [2.01, 2.84, 17.37], [-14.08, 11.38, 17.37], [0.0, 4.27, 17.37], [-0.0, 0.0, 19.38], [0.0, 2.84, 19.38], [-14.08, 12.8, 19.38], [-14.08, 14.22, 21.39], [-14.08, 11.38, 21.39], [0.0, 4.27, 21.39], [-12.08, 17.06, 23.42], [-0.01, 2.84, 23.42], [-14.08, 12.79, 23.37], [1.99, 2.88, 25.36], [-14.09, 11.38, 25.43], [-0.01, 4.28, 25.43], [3.95, 5.6, 27.87], [-0.02, 2.54, 27.07], [-14.09, 12.75, 27.36], [0.0, 5.63, 7.12], [0.0, 8.19, 7.75], [2.01, 7.1, 7.31], [-2.01, 2.89, 9.41], [2.01, 5.74, 9.3], [-4.02, 4.3, 9.3], [0.0, 5.68, 11.34], [0.0, 8.52, 11.35], [2.01, 7.11, 11.36], [-2.01, 2.84, 13.35], [2.01, 5.69, 13.35], [-4.02, 4.27, 13.35], [0.0, 5.69, 15.36], [0.0, 8.53, 15.36], [2.01, 7.11, 15.36], [-2.01, 2.84, 17.37], [2.01, 5.69, 17.37], [-4.02, 4.27, 17.37], [-0.0, 5.69, 19.38], [0.0, 8.53, 19.38], [-2.01, 1.42, 19.38], [-2.01, 2.84, 21.39], [2.01, 5.69, 21.39], [-4.02, 4.27, 21.39], [0.0, 5.67, 23.42], [-0.0, 8.51, 23.4], [2.01, 7.09, 23.37], [-2.0, 2.87, 25.35], [1.98, 5.69, 25.46], [-4.03, 4.27, 25.42], [-0.0, 5.83, 28.51], [-0.02, 8.13, 26.97], [1.99, 7.09, 27.38], [-5.69, 4.03, 40.88], [-3.39, 3.85, 39.11], [-0.71, 7.65, 37.35], [-5.68, 4.1, 34.01], [-3.33, 3.91, 32.32], [-0.65, 7.74, 30.56], [-8.91, 6.3, 40.88], [-6.61, 6.13, 39.11], [-3.93, 9.93, 37.35], [-8.88, 6.31, 34.03], [-6.63, 6.18, 32.23], [-3.94, 9.95, 30.42], [-5.29, 8.01, 40.88], [-2.99, 7.84, 39.11], [-4.33, 5.95, 37.35], [-5.27, 8.04, 34.01], [-2.98, 7.88, 32.26], [-4.3, 5.98, 30.52], [-12.13, 8.58, 40.88], [-9.83, 8.41, 39.11], [-7.15, 12.2, 37.35], [-12.1, 8.59, 34.14], [-9.86, 8.41, 32.32], [-7.21, 12.25, 30.59], [-8.5, 10.29, 40.88], [-6.21, 10.11, 39.11], [-7.55, 8.22, 37.35], [-8.49, 10.29, 34.08], [-6.25, 10.12, 32.27], [-7.6, 8.29, 30.48], [-15.34, 10.85, 40.88], [-13.05, 10.68, 39.11], [-10.37, 14.48, 37.35], [-15.34, 10.93, 34.19], [-13.07, 10.69, 32.42], [-10.38, 14.54, 30.62], [-11.72, 12.56, 40.88], [-9.43, 12.39, 39.11], [-10.77, 10.5, 37.35], [-11.7, 12.58, 34.19], [-9.47, 12.41, 32.39], [-10.81, 10.53, 30.56], [-2.47, 1.75, 40.88], [-0.17, 1.58, 39.11], [2.5, 5.38, 37.35], [-2.45, 1.82, 34.1], [-0.14, 1.63, 32.39], [2.59, 5.39, 30.6], [1.15, 3.46, 40.88], [-12.65, 14.66, 39.11], [-13.99, 12.77, 37.35], [1.15, 3.56, 34.14], [-12.61, 14.68, 32.46], [-13.94, 12.83, 30.71], [-2.07, 5.73, 40.88], [0.23, 5.56, 39.11], [-1.12, 3.67, 37.35], [-2.03, 5.82, 34.06], [0.27, 5.61, 32.31], [-1.04, 3.71, 30.5]], "relaxed_positions_A": [[-12.07, 11.31, 7.12], [-12.07, 13.88, 7.75], [-10.06, 12.79, 7.31], [-10.06, 14.27, 9.41], [-10.06, 11.43, 9.3], [-12.07, 15.68, 9.3], [-12.07, 11.37, 11.34], [-12.07, 14.21, 11.35], [-10.06, 12.8, 11.36], [-10.06, 14.22, 13.35], [-10.06, 11.38, 13.35], [-12.07, 15.65, 13.35], [-12.07, 11.38, 15.36], [-12.07, 14.22, 15.36], [-10.06, 12.8, 15.36], [-10.06, 14.22, 17.37], [-10.06, 11.38, 17.37], [-12.07, 15.65, 17.37], [-12.07, 11.38, 19.38], [-12.07, 14.22, 19.38], [-10.06, 12.8, 19.38], [-10.06, 14.22, 21.39], [-10.06, 11.38, 21.39], [-12.07, 15.65, 21.39], [-12.07, 11.37, 23.41], [-12.07, 14.21, 23.41], [-10.06, 12.8, 23.39], [-10.05, 14.26, 25.36], [-10.05, 11.41, 25.45], [-12.08, 15.67, 25.46], [-12.01, 11.25, 27.85], [-12.07, 13.86, 27.01], [-10.04, 12.78, 27.41], [-4.02, 11.31, 7.12], [-8.05, 8.19, 7.75], [-6.03, 7.1, 7.31], [-6.03, 8.58, 9.41], [-6.03, 5.74, 9.3], [-8.05, 9.99, 9.3], [-4.02, 11.37, 11.34], [-8.05, 8.52, 11.35], [-6.03, 7.11, 11.36], [-6.03, 8.53, 13.35], [-6.03, 5.69, 13.35], [-8.05, 9.96, 13.35], [-8.05, 5.69, 15.36], [-8.05, 8.53, 15.36], [-6.03, 7.11, 15.36], [-6.03, 8.53, 17.37], [-6.03, 5.69, 17.37], [-8.05, 9.96, 17.37], [-4.02, 11.38, 19.38], [-8.05, 8.53, 19.38], [-6.03, 7.11, 19.38], [-6.03, 8.53, 21.39], [-6.03, 5.69, 21.39], [-8.05, 9.96, 21.39], [-4.02, 11.37, 23.41], [-8.04, 8.53, 23.4], [-6.04, 7.11, 23.38], [-6.02, 8.56, 25.36], [-6.03, 5.71, 25.44], [-8.04, 9.99, 25.45], [-4.0, 11.25, 27.81], [-8.03, 8.19, 27.01], [-6.03, 7.08, 27.4], [-8.04, 11.31, 7.12], [-8.05, 13.88, 7.75], [-6.03, 12.79, 7.31], [-10.06, 8.58, 9.41], [-6.03, 11.43, 9.3], [-12.07, 9.99, 9.3], [-8.04, 11.37, 11.34], [-8.05, 14.21, 11.35], [-6.03, 12.8, 11.36], [-10.06, 8.53, 13.35], [-6.03, 11.38, 13.35], [-12.07, 9.96, 13.35], [-8.05, 11.38, 15.36], [-8.05, 14.22, 15.36], [-6.03, 12.8, 15.36], [-10.06, 8.53, 17.37], [-6.03, 11.38, 17.37], [-12.07, 9.96, 17.37], [-8.05, 11.38, 19.38], [-8.05, 14.22, 19.38], [-6.03, 12.8, 19.38], [-10.06, 8.53, 21.39], [-6.03, 11.38, 21.39], [-12.07, 9.96, 21.39], [-8.05, 11.37, 23.41], [-8.05, 14.22, 23.4], [-6.03, 12.8, 23.39], [-10.04, 8.58, 25.34], [-6.02, 11.4, 25.45], [-12.06, 9.99, 25.45], [-8.03, 11.28, 27.81], [-8.03, 13.88, 27.0], [-6.01, 12.78, 27.4], [-4.02, 5.63, 7.12], [-4.02, 8.19, 7.75], [-2.01, 7.1, 7.31], [-2.01, 8.58, 9.41], [-2.01, 5.74, 9.3], [-4.02, 9.99, 9.3], [-4.02, 5.68, 11.34], [-4.02, 8.52, 11.35], [-2.01, 7.11, 11.36], [-2.01, 8.53, 13.35], [-2.01, 5.69, 13.35], [-4.02, 9.96, 13.35], [-4.02, 5.69, 15.36], [-4.02, 8.53, 15.36], [-2.01, 7.11, 15.36], [-2.01, 8.53, 17.37], [-2.01, 5.69, 17.37], [-4.02, 9.96, 17.37], [-4.02, 5.69, 19.38], [-4.02, 8.53, 19.38], [-2.01, 7.11, 19.38], [-2.01, 8.53, 21.39], [-2.01, 5.69, 21.39], [-4.02, 9.96, 21.39], [-4.03, 5.68, 23.41], [-4.02, 8.53, 23.4], [-2.01, 7.1, 23.38], [-2.03, 8.56, 25.35], [-2.01, 5.7, 25.44], [-4.02, 9.98, 25.45], [-4.03, 5.56, 27.71], [-4.02, 8.21, 27.05], [-2.03, 7.07, 27.39], [-12.07, 17.0, 7.12], [0.0, 2.5, 7.75], [-14.08, 12.79, 7.31], [2.01, 2.89, 9.41], [-14.08, 11.43, 9.3], [0.0, 4.3, 9.3], [-12.07, 17.06, 11.34], [0.0, 2.83, 11.35], [-14.08, 12.8, 11.36], [-14.08, 14.22, 13.35], [-14.08, 11.38, 13.35], [0.0, 4.27, 13.35], [-16.09, 11.38, 15.36], [0.0, 2.84, 15.36], [-14.08, 12.8, 15.36], [2.01, 2.84, 17.37], [-14.08, 11.38, 17.37], [0.0, 4.27, 17.37], [0.0, 0.0, 19.38], [0.0, 2.84, 19.38], [-14.08, 12.8, 19.38], [-14.08, 14.22, 21.39], [-14.08, 11.38, 21.39], [0.0, 4.27, 21.39], [-12.08, 17.06, 23.42], [-0.01, 2.84, 23.42], [-14.08, 12.79, 23.39], [2.0, 2.88, 25.36], [-14.09, 11.39, 25.45], [-0.01, 4.29, 25.47], [3.96, 5.57, 27.8], [-0.02, 2.53, 27.06], [-14.09, 12.76, 27.41], [0.0, 5.63, 7.12], [0.0, 8.19, 7.75], [2.01, 7.1, 7.31], [-2.01, 2.89, 9.41], [2.01, 5.74, 9.3], [-4.02, 4.3, 9.3], [0.0, 5.68, 11.34], [0.0, 8.52, 11.35], [2.01, 7.11, 11.36], [-2.01, 2.84, 13.35], [2.01, 5.69, 13.35], [-4.02, 4.27, 13.35], [0.0, 5.69, 15.36], [0.0, 8.53, 15.36], [2.01, 7.11, 15.36], [-2.01, 2.84, 17.37], [2.01, 5.69, 17.37], [-4.02, 4.27, 17.37], [0.0, 5.69, 19.38], [0.0, 8.53, 19.38], [-2.01, 1.42, 19.38], [-2.01, 2.84, 21.39], [2.01, 5.69, 21.39], [-4.02, 4.27, 21.39], [-0.0, 5.67, 23.42], [-0.0, 8.52, 23.4], [2.01, 7.1, 23.39], [-2.01, 2.88, 25.35], [1.99, 5.71, 25.47], [-4.03, 4.28, 25.42], [-0.03, 5.67, 28.14], [-0.02, 8.17, 26.96], [1.98, 7.1, 27.41], [-5.69, 4.04, 40.92], [-3.4, 3.87, 39.15], [-0.72, 7.67, 37.38], [-5.68, 4.08, 34.08], [-3.35, 3.9, 32.36], [-0.65, 7.71, 30.6], [-8.91, 6.32, 40.92], [-6.62, 6.14, 39.15], [-3.94, 9.94, 37.38], [-8.9, 6.3, 34.1], [-6.62, 6.17, 32.32], [-3.93, 9.96, 30.51], [-5.29, 8.02, 40.92], [-2.99, 7.85, 39.15], [-4.34, 5.96, 37.38], [-5.27, 8.03, 34.08], [-2.96, 7.87, 32.33], [-4.3, 5.99, 30.58], [-12.13, 8.59, 40.92], [-9.83, 8.42, 39.15], [-7.15, 12.22, 37.38], [-12.11, 8.6, 34.21], [-9.86, 8.42, 32.4], [-7.2, 12.26, 30.65], [-8.51, 10.3, 40.92], [-6.21, 10.13, 39.15], [-7.56, 8.24, 37.38], [-8.5, 10.29, 34.16], [-6.25, 10.13, 32.34], [-7.59, 8.28, 30.57], [-15.35, 10.87, 40.92], [-13.05, 10.7, 39.15], [-10.37, 14.49, 37.38], [-15.35, 10.91, 34.24], [-13.08, 10.71, 32.48], [-10.37, 14.54, 30.68], [-11.73, 12.58, 40.92], [-9.43, 12.4, 39.15], [-10.78, 10.51, 37.38], [-11.7, 12.58, 34.24], [-9.45, 12.42, 32.45], [-10.79, 10.54, 30.64], [-2.47, 1.77, 40.92], [-0.18, 1.59, 39.15], [2.5, 5.39, 37.38], [-2.44, 1.81, 34.15], [-0.13, 1.63, 32.42], [2.59, 5.4, 30.64], [1.15, 3.47, 40.92], [-12.65, 14.68, 39.15], [-13.99, 12.79, 37.38], [1.14, 3.54, 34.2], [-12.63, 14.69, 32.5], [-13.93, 12.82, 30.74], [-2.07, 5.75, 40.92], [0.22, 5.58, 39.15], [-1.12, 3.68, 37.38], [-2.04, 5.79, 34.11], [0.28, 5.62, 32.37], [-1.04, 3.71, 30.56]], "largest_force_eV_per_A": 0.041}, "notes_on_the_results": {"warnings": ["The Fermi level has reached r²SCAN's own valence band, whose carriers hold it back, so the barriers are less sure. The edges are read just behind the relaxed atoms.", "ZrTe₂ has few states at its Fermi level, which its faces, strain or doping can therefore move, and it's calculated without spin–orbit coupling."]}, "run_times": ["structure search with the learned potential PET-MAD and D3 (258 atoms): 539 s on 16 vCPUs (AMD EPYC).", "r²SCAN+rVV10 potentials and edges of a bulk crystal in our DFT code (3 atoms): 5 s on 16 vCPUs (AMD EPYC).", "HSE06 band edges of a bulk crystal in our DFT code (3 atoms): 6 s on 16 vCPUs (AMD EPYC).", "r²SCAN+rVV10 relaxation of a slab in our DFT code, 3 runs (60 to 258 atoms): 40 to 1,679 s each on 16 vCPUs (Intel Xeon).", "r²SCAN+rVV10 single point of a slab in our DFT code, 2 runs (198 to 258 atoms): 108 to 468 s each on 60 vCPUs (AMD EPYC, Intel Xeon).", "r²SCAN+rVV10 single point of a slab in our DFT code (60 atoms): 139 s on 16 vCPUs (Intel Xeon)."]}